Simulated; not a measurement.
{"formula": "RaZrN2", "space_group": "P4/nmm", "property": "orbital make-up of the electronic states", "method": {"name": "r²SCAN, with Löwdin's projections of the states", "program": "our DFT code", "known_error": "In our tests on 61 crystals, our DFT code and VASP agreed within 0.05 eV on a centre and 1 point on a share nine times in ten, but another choice of orbitals often changes a share by 10 to 60% of itself, and typically moves a centre by 0.1 eV, or by 0.3 for an early metal's d and 0.7 for a metal's p."}, "notes": ["Our DFT code projects the states on free atoms' orbitals, made orthogonal by Löwdin's method, and our own script averages over energy, so counts and shares are approximate.", "A shell's centre is the mean energy of the middle 80% of its filled states, over all its element's atoms, and its marks are the means around their 10% and 90% points. Its count includes its share of the bonds, so a formally empty shell has one too.", "What a shell has below the lowest energy that is counted, as in the 2s bands of N, O and F, is left out, so its count can be short.", "Energies are from the valence-band top, and states are counted down to −12 eV. A shell may have gaps between its marks, so its centre is a mean and needn't be a level. Weight in a distant band can pull a mark far out, and the centre too.", "The shares of the highest filled and the lowest empty state are means over any states that are degenerate with them. Those within 0.3 eV can differ, since a flatter band nearby can outweigh that state.", "The rest of the states lies in shells that aren't named, such as most elements' outer s, or in no orbital, as between the atoms. Most metals' empty p shells aren't projected on, so their neighbours' counts and shares take in part of that weight.", "The empty d shell of Ra is projected on for the shares, and not for the counts.", "The d shell of Ra is wide enough to take in part of the neighbours' states, so its weight in the filled states can be too high.", "The values leave out spin–orbit coupling.", "The remaining notes are on the crystal's structure and ground state.", "Nearly all the compounds of Ra from which the hull is built are copies of like elements' compounds, so a missing competing phase is likelier than usual.", "The gap in r²SCAN is typically 20 to 30% too narrow, by our tests."], "values": {"filled_shells": {"Zr 4d": {"electrons_per_atom": 2.3, "centre_eV": -2.64, "lower_mark_eV": -5.0, "upper_mark_eV": -1.1}, "N 2p": {"electrons_per_atom": 4.4, "centre_eV": -1.84, "lower_mark_eV": -3.6, "upper_mark_eV": -0.6}}, "shares_within_0.3_eV_of_the_valence_band_top_percent": {"N 2p": 86, "Zr 4d": 5, "Ra 6d": 2, "the rest": 7}, "shares_within_0.3_eV_of_the_conduction_band_bottom_percent": {"Zr 4d": 92, "N 2p": 6, "Ra 6d": 1, "the rest": 1}, "shares_of_the_highest_filled_state_percent": {"N 2p": 85, "Zr 4d": 6, "Ra 6d": 1, "the rest": 8}, "shares_of_the_lowest_empty_state_percent": {"Zr 4d": 98, "Ra 6d": 1, "the rest": 1}}, "structure": {"origin_choice": 2, "cell": {"a": 4.212, "c": 8.61}, "sites": [["Ra", "2c", 0.25, 0.25, 0.3451], ["Zr", "2c", 0.25, 0.25, 0.9161], ["N", "2a", 0.75, 0.25, 0], ["N", "2c", 0.25, 0.25, 0.6855]], "relaxed_in": "r²SCAN", "starting_structure": "a guess, made by putting other elements into another crystal's structure, with its cell estimated from like compounds, by learned potentials and a fit to DFT's volumes"}, "ground_state": {"method": "r²SCAN", "program": "our DFT code", "energy_above_hull_meV_per_atom": 0, "magnetic_order": "none"}, "run_times": {"this_property": ["Our DFT code, r²SCAN single point with density of states, 2 runs (8 atoms, 108 k-points, 1,183-point k-mesh for the density of states): 8 to 9 s each on 16 vCPUs (Intel Xeon).", "Of these, the runs added for the analysis of the shells (methods run: r²SCAN) used 2.4 vCPU-minutes.", "Of these, the runs added for the analysis of the band edges (methods run: r²SCAN) used 2.1 vCPU-minutes.", "A calculation may also rest on runs that weren't added for it."]}}